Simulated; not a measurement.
{"material": "Pnnm NiSb₂(010) on 4H SiC(11-20)", "family": "metals on semiconductors and insulators", "design": {"substrate": "SiC 4H", "film": "NiSb2", "fit": 1}, "method": "One abrupt interface between two stoichiometric slabs in vacuum, at 0 K, with the film strained to the substrate. Indices are on the axes of each space group's standard setting. Each crystal was relaxed beforehand in r²SCAN+rVV10 in VASP. The learned potential PET-MAD ranked its faces and endings, and with D3 chose the arrangement, and but for magnetic metals and some other magnets set the film's thinning and inner displacements and each slab's far face, which DFT holds as they are. r²SCAN+rVV10 in our DFT code (PAW, 480 eV, dipole correction) relaxed up to 6 Å on each side of the interface, and the same atoms of each slab alone, for up to three pairs of endings. The values are those of the pair with the highest work of separation less the cost of its two cuts, which is the potential's less what the bare slabs gain in DFT. Band edges are those of the unstrained bulk crystals in HSE06, plus any spin–orbit shift from r²SCAN in VASP, lined up by the atoms' potentials in each slab's middle, and followed to the interface along any field there.", "check_against_measurements": {"summary": "The barriers were compared with published measurements on 249 pairs, whatever face was measured and with a pair's two barriers related by its measured gap, and were 0.45 eV off for electrons and 0.53 for holes (root mean square), with the largest misses on wide gaps. Their differences between two substrates under one metal beat predicting none, though for electrons only narrowly without the gaps of over 5 eV, but those between two metals on one substrate didn't: they were 0.44 eV off against 0.38, though 70% of those measured at 0.2 eV or more had the right sign. The works were compared with those of 62 pairs, mostly from liquid drops on ceramics or glass and then raised by 28% (the median by which the solid metals' calculated surface energies exceed their liquids' measured surface tensions), and were 0.76 J/m² too high on average, most of all on nitrides, SiC and diamond, and their differences were worse than predicting none (1.04 against 0.54 J/m²). The dipole is unchecked. Where two metals' barriers were calculated to differ by 0.65 eV or more, the measured difference was typically a third of that, so a ranking of metals is the calculation's, and may not hold in real contacts. The 25 electron barriers that were calculated at 0.6 eV or less, with 1.5 eV or more for holes, were 0.5 eV too low on average. About a fifth of the library was added after this comparison: most of its magnets, ordered alloys and semimetals, every crystal of over 24 atoms, and those with Pr, Nd or a noble gas. Eleven electron barriers with those metals, seven of them Cr's, were then 0.77 eV off, or 0.43 without Cr on BN, which was 2.2 eV too low. Three more were stopped unfinished.", "properties": {"electron barrier": {"bar": "missed, with an error in a change of substrate of 0.63 eV, against a bar of 0.40 and 1.31 for predicting no change", "least_change_taken_as_resolved": "0.65 eV"}, "hole barrier": {"bar": "missed, with an error in a change of substrate of 0.80 eV, against a bar of 0.40 and 1.71 for predicting no change", "least_change_taken_as_resolved": "0.8 eV"}}, "failed": {"a barrier's change between two metals on one substrate": "an error of 0.44 eV, against a bar of 0.40 and 0.38 for predicting no change", "work of separation": "an error in a change of 1.04 J/m², against a bar of 0.45 and 0.54 for predicting no change"}}, "known_limit": "Against measurements of liquid metals on crystals with a gap, this method's works of separation did worse than predicting no change. They are those of ideal, clean faces, and can be many times the measured ones, above all on diamond, SiC and nitrides.", "warnings": ["Nothing tests how far the two crystals would react in time, or whether this interface could be grown. Other faces, endings or oxygen contents can give very different values."], "caution": "Some of these results are doubtful; see the notes after them.", "substrate": {"formula": "SiC", "space_group": "P6_3mc (4H)", "lattice_lengths_A": [3.074, 3.074, 10.063], "face": "(11-20)", "cells_in_the_ending": 1, "outer_planes_before_relaxing": "Si₄C₄, Si₄C₄ at 1.5 Å", "on_the_relaxed_bare_face": "each element's outermost atom lies at a depth of 0.0 Å for C and 0.2 Å for Si", "hse06_gap_eV": 3.14, "r2scan_rvv10_gap_without_spin_orbit_coupling_eV": 2.57, "spin_orbit_coupling_included": false, "bare_ionisation_energy_eV": 6.57, "bare_electron_affinity_eV": 3.43}, "film": {"formula": "NiSb2", "space_group": "Pnnm", "lattice_lengths_A": [5.172, 6.294, 3.848], "face": "(010)", "cells_in_the_ending": 1, "outer_planes_before_relaxing": "Sb, Ni at 0.9 Å, Sb at 1.8 Å", "on_the_relaxed_bare_face": "each element's outermost atom lies at a depth of 0.0 Å for Sb and 0.9 Å for Ni", "note": "The lattice lengths are the unstrained crystal's, and the bare levels the strained film's.", "bare_work_function_eV": 4.53}, "fit": "5 cells of NiSb₂(010) on 2 of SiC(11-20), with [100] along [1-100], in 107.2 Å² and 252 atoms; the film is strained by +4.6% and +2.9% in the plane and −2.4% along its normal", "values": {"electron_barrier_eV": 1.67, "hole_barrier_eV": 1.47, "work_of_separation_J_per_m2": 1.73, "shortest_distance_across_A": 2.03, "interface_dipole_eV": -0.58}, "standard_errors": {}, "definitions": {"electron_barrier_eV": "The substrate's conduction edge less the Fermi level.", "hole_barrier_eV": "The Fermi level less the substrate's valence edge.", "work_of_separation_J_per_m2": "The energy to part the interface into two relaxed slabs, with the film still strained.", "shortest_distance_across_A": "The shortest distance between an atom of the substrate and one of the film.", "interface_dipole_eV": "How far joining raises the film's levels against the substrate's, from where a common vacuum level puts them."}, "search": ["the learned potential PET-MAD, with D3's dispersion, relaxed 32 placings, and has a work of separation of 1.78 J/m² for this one", "SiC ends, before relaxing and in one cell of its face, in Si₄C₄, Si₄C₄ at 1.5 Å", "NiSb₂ ends, before relaxing and in one cell of its face, in Sb, Ni at 0.9 Å, Sb at 1.8 Å"], "other_endings": [], "bonding": "shortest distance across 2.03 Å (Ni–C, the film's atom first); contacts within 1.17 times their covalent radii and 0.7 Å of both atoms' shortest: Ni–C 2.8 per nm² at 2.03–2.17 Å, Sb–C 4.7 per nm² at 2.20–2.26 Å, Ni–Si 2.8 per nm² at 2.33–2.56 Å, Sb–Si 4.7 per nm² at 2.61–2.72 Å", "structure": {"cell_A": [[5.324, 0.0, 0.0], [0.0, 20.126, 0.0], [0.0, 0.0, 43.2]], "symbols": "Si Si Si Si C C C C Si Si Si Si C C C C Si Si Si Si C C C C Si Si Si Si C C C C Si Si Si Si C C C C Si Si Si Si C C C C Si Si Si Si C C C C Si Si Si Si C C C C Si Si Si Si C C C C Si Si Si Si C C C C Si Si Si Si C C C C Si Si Si Si C C C C Si Si Si Si C C C C Si Si Si Si C C C C Si Si Si Si C C C C Si Si Si Si C C C C Si Si Si Si C C C C Si Si Si Si C C C C Si Si Si Si C C C C Si Si Si Si C C C C Si Si Si Si C C C C Si Si Si Si C C C C Si Si Si Si C C C C Si Si Si Si C C C C Sb Ni Sb Sb Ni Sb Sb Ni Sb Sb Ni Sb Sb Ni Sb Sb Ni Sb Sb Ni Sb Sb Ni Sb Sb Ni Sb Sb Ni Sb Sb Ni Sb Sb Ni Sb Sb Ni Sb Sb Ni Sb Sb Ni Sb Sb Ni Sb Sb Ni Sb Sb Ni Sb Sb Ni Sb Sb Ni Sb", "substrate_atoms": 192, "positions_from_the_learned_potential_A": [[2.85, 10.19, 7.2], [2.47, 5.15, 7.21], [1.08, 2.62, 7.23], [4.24, 7.65, 7.23], [2.64, 1.85, 6.96], [2.68, 6.88, 6.97], [0.9, 4.35, 7.04], [4.42, 9.38, 7.05], [0.02, 10.05, 8.48], [5.3, 5.02, 8.48], [3.54, 2.51, 8.45], [1.78, 7.54, 8.45], [5.3, 1.87, 8.5], [0.02, 6.9, 8.5], [3.55, 4.39, 8.5], [1.77, 9.42, 8.5], [2.67, 10.06, 10.07], [2.65, 5.03, 10.06], [0.88, 2.52, 10.07], [4.44, 7.55, 10.07], [2.66, 1.89, 10.04], [2.66, 6.92, 10.04], [0.87, 4.41, 10.05], [4.45, 9.44, 10.05], [0.0, 10.06, 11.59], [5.32, 5.03, 11.59], [3.55, 2.51, 11.58], [1.78, 7.54, 11.58], [5.32, 1.88, 11.59], [0.0, 6.91, 11.59], [3.55, 4.41, 11.59], [1.78, 9.44, 11.59], [2.66, 10.06, 13.12], [2.66, 5.03, 13.12], [0.89, 2.52, 13.12], [4.44, 7.55, 13.12], [2.66, 1.88, 13.12], [2.66, 6.92, 13.12], [0.89, 4.41, 13.12], [4.44, 9.44, 13.12], [0.0, 10.06, 14.66], [0.0, 5.03, 14.66], [3.55, 2.52, 14.66], [1.77, 7.55, 14.66], [0.0, 1.88, 14.66], [0.0, 6.92, 14.66], [3.55, 4.41, 14.66], [1.77, 9.44, 14.66], [2.66, 10.06, 16.2], [2.66, 5.03, 16.2], [0.89, 2.52, 16.2], [4.44, 7.55, 16.2], [2.66, 1.88, 16.2], [2.66, 6.92, 16.2], [0.89, 4.41, 16.2], [4.44, 9.44, 16.2], [0.0, 10.06, 17.73], [0.0, 5.03, 17.73], [3.55, 2.52, 17.73], [1.77, 7.55, 17.73], [0.0, 1.88, 17.73], [0.0, 6.92, 17.73], [3.55, 4.41, 17.73], [1.77, 9.44, 17.73], [2.68, 10.06, 19.25], [2.67, 5.03, 19.27], [0.88, 2.52, 19.27], [4.44, 7.54, 19.27], [2.66, 1.89, 19.28], [2.67, 6.91, 19.26], [0.89, 4.41, 19.28], [4.45, 9.44, 19.26], [0.03, 10.06, 20.79], [0.01, 5.03, 20.83], [3.54, 2.53, 20.82], [1.78, 7.55, 20.78], [5.31, 1.89, 20.81], [0.01, 6.91, 20.8], [3.55, 4.41, 20.81], [1.79, 9.43, 20.78], [2.71, 10.05, 22.28], [2.69, 5.06, 22.34], [0.86, 2.53, 22.36], [4.46, 7.56, 22.34], [2.64, 1.91, 22.37], [2.69, 6.94, 22.3], [0.91, 4.42, 22.41], [4.47, 9.44, 22.29], [0.06, 9.96, 23.85], [0.07, 5.12, 24.0], [3.55, 2.62, 23.89], [1.78, 7.57, 23.82], [5.25, 1.82, 23.87], [0.02, 7.01, 23.89], [3.63, 4.5, 23.86], [1.87, 9.44, 23.83], [2.85, 0.12, 7.2], [2.47, 15.22, 7.21], [1.08, 12.68, 7.23], [4.24, 17.72, 7.23], [2.64, 11.91, 6.96], [2.68, 16.94, 6.97], [0.9, 14.41, 7.04], [4.42, 19.45, 7.05], [0.02, 20.12, 8.48], [5.3, 15.09, 8.48], [3.54, 12.57, 8.45], [1.78, 17.61, 8.45], [5.3, 11.93, 8.5], [0.02, 16.96, 8.5], [3.55, 14.45, 8.5], [1.77, 19.49, 8.5], [2.67, 20.12, 10.07], [2.65, 15.09, 10.06], [0.88, 12.58, 10.07], [4.44, 17.61, 10.07], [2.66, 11.95, 10.04], [2.66, 16.98, 10.04], [0.87, 14.47, 10.05], [4.45, 19.5, 10.05], [0.0, 20.12, 11.59], [5.32, 15.09, 11.59], [3.55, 12.58, 11.58], [1.78, 17.61, 11.58], [5.32, 11.94, 11.59], [0.0, 16.98, 11.59], [3.55, 14.47, 11.59], [1.78, 19.5, 11.59], [2.66, 20.12, 13.12], [2.66, 15.09, 13.12], [0.89, 12.58, 13.12], [4.44, 17.61, 13.12], [2.66, 11.95, 13.12], [2.66, 16.98, 13.12], [0.89, 14.47, 13.12], [4.44, 19.5, 13.12], [0.0, 20.12, 14.66], [0.0, 15.09, 14.66], [3.55, 12.58, 14.66], [1.77, 17.61, 14.66], [0.0, 11.95, 14.66], [0.0, 16.98, 14.66], [3.55, 14.47, 14.66], [1.77, 19.5, 14.66], [2.66, 20.12, 16.2], [2.66, 15.09, 16.2], [0.89, 12.58, 16.2], [4.44, 17.61, 16.2], [2.66, 11.95, 16.2], [2.66, 16.98, 16.2], [0.89, 14.47, 16.2], [4.44, 19.5, 16.2], [0.0, 20.12, 17.73], [0.0, 15.09, 17.73], [3.55, 12.58, 17.73], [1.77, 17.61, 17.73], [0.0, 11.95, 17.73], [0.0, 16.98, 17.73], [3.55, 14.47, 17.73], [1.77, 19.5, 17.73], [2.64, 0.0, 19.28], [2.65, 15.09, 19.27], [0.89, 12.58, 19.28], [4.42, 17.61, 19.26], [2.67, 11.94, 19.26], [2.64, 16.98, 19.28], [0.88, 14.47, 19.27], [4.42, 19.5, 19.25], [5.29, 20.12, 20.79], [5.3, 15.07, 20.81], [3.57, 12.57, 20.79], [1.73, 17.6, 20.82], [0.02, 11.95, 20.83], [5.29, 16.96, 20.79], [3.52, 14.46, 20.81], [1.73, 19.5, 20.81], [2.6, 0.01, 22.38], [2.62, 15.05, 22.35], [0.91, 12.54, 22.42], [4.35, 17.59, 22.29], [2.7, 11.92, 22.3], [2.59, 16.94, 22.38], [0.84, 14.44, 22.37], [4.34, 19.48, 22.28], [5.26, 20.09, 23.76], [5.23, 15.12, 23.88], [3.68, 12.48, 23.8], [1.64, 17.62, 23.9], [0.09, 11.86, 23.98], [5.2, 16.99, 23.84], [3.53, 14.35, 23.85], [1.66, 19.48, 23.86], [4.91, 4.27, 36.24], [3.73, 6.28, 35.27], [2.17, 4.27, 34.78], [5.05, 6.29, 33.18], [1.17, 4.28, 32.39], [2.62, 6.29, 31.58], [5.2, 4.3, 30.23], [3.77, 6.32, 29.34], [2.26, 4.37, 28.53], [4.97, 6.42, 27.12], [0.89, 4.42, 26.29], [2.73, 5.76, 25.44], [4.91, 8.29, 36.24], [3.73, 10.31, 35.27], [2.17, 8.3, 34.78], [5.05, 10.32, 33.18], [1.17, 8.3, 32.39], [2.62, 10.32, 31.58], [5.26, 8.31, 30.14], [3.76, 10.28, 29.3], [2.33, 8.29, 28.44], [4.9, 10.13, 26.99], [4.92, 8.27, 25.39], [2.6, 10.77, 25.44], [4.91, 12.32, 36.24], [3.73, 14.33, 35.27], [2.17, 12.32, 34.78], [5.05, 14.34, 33.18], [1.17, 12.33, 32.39], [2.62, 14.34, 31.58], [5.21, 12.29, 30.18], [3.81, 14.29, 29.39], [2.26, 12.29, 28.4], [4.55, 13.97, 27.08], [0.72, 12.26, 26.0], [2.04, 14.68, 25.53], [4.91, 16.34, 36.24], [3.73, 18.36, 35.27], [2.17, 16.35, 34.78], [5.05, 18.37, 33.18], [1.17, 16.35, 32.39], [2.62, 18.37, 31.58], [0.08, 16.27, 30.14], [4.03, 18.39, 29.41], [2.61, 16.41, 28.56], [0.42, 18.35, 27.51], [2.13, 17.1, 26.13], [4.09, 18.29, 25.35], [4.91, 0.24, 36.24], [3.73, 2.26, 35.27], [2.17, 0.25, 34.78], [5.05, 2.27, 33.18], [1.17, 0.25, 32.39], [2.62, 2.27, 31.58], [0.12, 0.37, 30.09], [3.83, 2.32, 29.39], [2.64, 0.2, 28.37], [4.43, 2.82, 27.05], [1.93, 19.74, 25.89], [1.5, 2.07, 25.48]], "relaxed_positions_A": [[2.85, 10.19, 7.2], [2.47, 5.15, 7.21], [1.08, 2.62, 7.23], [4.24, 7.65, 7.23], [2.64, 1.85, 6.96], [2.68, 6.88, 6.97], [0.9, 4.35, 7.04], [4.42, 9.38, 7.05], [0.02, 10.05, 8.48], [5.3, 5.02, 8.48], [3.54, 2.51, 8.45], [1.78, 7.54, 8.45], [5.3, 1.87, 8.5], [0.02, 6.9, 8.5], [3.55, 4.39, 8.5], [1.77, 9.42, 8.5], [2.67, 10.06, 10.07], [2.65, 5.03, 10.06], [0.88, 2.52, 10.07], [4.44, 7.55, 10.07], [2.66, 1.89, 10.04], [2.66, 6.92, 10.04], [0.87, 4.41, 10.05], [4.45, 9.44, 10.05], [0.0, 10.06, 11.59], [5.32, 5.03, 11.59], [3.55, 2.51, 11.58], [1.78, 7.54, 11.58], [5.32, 1.88, 11.59], [0.0, 6.91, 11.59], [3.55, 4.41, 11.59], [1.78, 9.44, 11.59], [2.66, 10.06, 13.12], [2.66, 5.03, 13.12], [0.89, 2.52, 13.12], [4.44, 7.55, 13.12], [2.66, 1.88, 13.12], [2.66, 6.92, 13.12], [0.89, 4.41, 13.12], [4.44, 9.44, 13.12], [0.0, 10.06, 14.66], [0.0, 5.03, 14.66], [3.55, 2.52, 14.66], [1.77, 7.55, 14.66], [0.0, 1.88, 14.66], [0.0, 6.92, 14.66], [3.55, 4.41, 14.66], [1.77, 9.44, 14.66], [2.66, 10.06, 16.2], [2.66, 5.03, 16.2], [0.89, 2.52, 16.2], [4.44, 7.55, 16.2], [2.66, 1.88, 16.2], [2.66, 6.92, 16.2], [0.89, 4.41, 16.2], [4.44, 9.44, 16.2], [0.0, 10.06, 17.73], [0.0, 5.03, 17.73], [3.55, 2.52, 17.73], [1.77, 7.55, 17.73], [0.0, 1.88, 17.73], [0.0, 6.92, 17.73], [3.55, 4.41, 17.73], [1.77, 9.44, 17.73], [2.68, 10.06, 19.26], [2.67, 5.03, 19.27], [0.88, 2.52, 19.27], [4.45, 7.54, 19.27], [2.66, 1.88, 19.28], [2.67, 6.91, 19.26], [0.89, 4.41, 19.29], [4.45, 9.44, 19.26], [0.03, 10.06, 20.79], [0.02, 5.04, 20.84], [3.54, 2.52, 20.81], [1.79, 7.55, 20.79], [5.31, 1.89, 20.82], [0.02, 6.91, 20.81], [3.56, 4.41, 20.81], [1.8, 9.43, 20.79], [2.72, 10.05, 22.3], [2.7, 5.06, 22.34], [0.87, 2.53, 22.36], [4.47, 7.56, 22.36], [2.65, 1.91, 22.37], [2.7, 6.94, 22.32], [0.92, 4.42, 22.42], [4.48, 9.43, 22.3], [0.05, 9.95, 23.88], [0.07, 5.13, 24.0], [3.55, 2.62, 23.9], [1.79, 7.58, 23.84], [5.26, 1.82, 23.89], [0.03, 7.02, 23.9], [3.63, 4.5, 23.88], [1.87, 9.45, 23.85], [2.85, 0.12, 7.2], [2.47, 15.22, 7.21], [1.08, 12.68, 7.23], [4.24, 17.72, 7.23], [2.64, 11.91, 6.96], [2.68, 16.94, 6.97], [0.9, 14.41, 7.04], [4.42, 19.45, 7.05], [0.02, 20.12, 8.48], [5.3, 15.09, 8.48], [3.54, 12.57, 8.45], [1.78, 17.61, 8.45], [5.3, 11.93, 8.5], [0.02, 16.96, 8.5], [3.55, 14.45, 8.5], [1.77, 19.49, 8.5], [2.67, 20.12, 10.07], [2.65, 15.09, 10.06], [0.88, 12.58, 10.07], [4.44, 17.61, 10.07], [2.66, 11.95, 10.04], [2.66, 16.98, 10.04], [0.87, 14.47, 10.05], [4.45, 19.5, 10.05], [0.0, 20.12, 11.59], [5.32, 15.09, 11.59], [3.55, 12.58, 11.58], [1.78, 17.61, 11.58], [5.32, 11.94, 11.59], [0.0, 16.98, 11.59], [3.55, 14.47, 11.59], [1.78, 19.5, 11.59], [2.66, 20.12, 13.12], [2.66, 15.09, 13.12], [0.89, 12.58, 13.12], [4.44, 17.61, 13.12], [2.66, 11.95, 13.12], [2.66, 16.98, 13.12], [0.89, 14.47, 13.12], [4.44, 19.5, 13.12], [0.0, 20.12, 14.66], [0.0, 15.09, 14.66], [3.55, 12.58, 14.66], [1.77, 17.61, 14.66], [0.0, 11.95, 14.66], [0.0, 16.98, 14.66], [3.55, 14.47, 14.66], [1.77, 19.5, 14.66], [2.66, 20.12, 16.2], [2.66, 15.09, 16.2], [0.89, 12.58, 16.2], [4.44, 17.61, 16.2], [2.66, 11.95, 16.2], [2.66, 16.98, 16.2], [0.89, 14.47, 16.2], [4.44, 19.5, 16.2], [0.0, 20.12, 17.73], [0.0, 15.09, 17.73], [3.55, 12.58, 17.73], [1.77, 17.61, 17.73], [0.0, 11.95, 17.73], [0.0, 16.98, 17.73], [3.55, 14.47, 17.73], [1.77, 19.5, 17.73], [2.65, -0.0, 19.28], [2.65, 15.09, 19.27], [0.9, 12.57, 19.28], [4.42, 17.6, 19.26], [2.67, 11.94, 19.26], [2.64, 16.98, 19.28], [0.88, 14.47, 19.28], [4.42, 19.5, 19.26], [5.29, 20.13, 20.79], [5.3, 15.07, 20.81], [3.57, 12.57, 20.8], [1.73, 17.6, 20.83], [0.03, 11.95, 20.83], [5.28, 16.96, 20.8], [3.53, 14.46, 20.81], [1.74, 19.5, 20.82], [2.6, 0.01, 22.38], [2.63, 15.05, 22.36], [0.92, 12.53, 22.42], [4.35, 17.59, 22.29], [2.7, 11.92, 22.31], [2.59, 16.94, 22.38], [0.84, 14.44, 22.38], [4.35, 19.48, 22.28], [5.26, 20.09, 23.77], [5.23, 15.12, 23.9], [3.67, 12.46, 23.83], [1.64, 17.61, 23.91], [0.09, 11.85, 23.98], [5.19, 16.99, 23.84], [3.51, 14.34, 23.89], [1.66, 19.48, 23.86], [4.89, 4.29, 36.3], [3.71, 6.3, 35.33], [2.15, 4.29, 34.84], [5.03, 6.31, 33.25], [1.15, 4.3, 32.45], [2.6, 6.31, 31.64], [5.24, 4.33, 30.27], [3.8, 6.33, 29.43], [2.27, 4.38, 28.6], [4.93, 6.4, 27.16], [0.89, 4.4, 26.32], [2.71, 5.75, 25.45], [4.89, 8.31, 36.3], [3.71, 10.33, 35.33], [2.15, 8.32, 34.84], [5.03, 10.34, 33.25], [1.15, 8.32, 32.45], [2.6, 10.34, 31.64], [5.28, 8.34, 30.18], [3.8, 10.33, 29.38], [2.42, 8.33, 28.54], [4.88, 10.18, 27.02], [4.94, 8.28, 25.44], [2.55, 10.77, 25.46], [4.89, 12.34, 36.3], [3.71, 14.35, 35.33], [2.15, 12.34, 34.84], [5.03, 14.36, 33.25], [1.15, 12.35, 32.45], [2.6, 14.36, 31.64], [5.25, 12.34, 30.21], [3.82, 14.33, 29.48], [2.3, 12.32, 28.48], [4.55, 13.97, 27.17], [0.71, 12.32, 26.0], [2.03, 14.72, 25.54], [4.89, 16.36, 36.3], [3.71, 18.38, 35.33], [2.15, 16.37, 34.84], [5.03, 18.39, 33.25], [1.15, 16.37, 32.45], [2.6, 18.39, 31.64], [0.1, 16.31, 30.18], [4.02, 18.42, 29.5], [2.62, 16.45, 28.61], [0.41, 18.38, 27.56], [2.13, 17.16, 26.14], [4.14, 18.27, 25.36], [4.89, 0.26, 36.3], [3.71, 2.28, 35.33], [2.15, 0.27, 34.84], [5.03, 2.29, 33.25], [1.15, 0.27, 32.45], [2.6, 2.29, 31.64], [0.12, 0.39, 30.15], [3.84, 2.34, 29.46], [2.61, 0.22, 28.44], [4.45, 2.83, 27.13], [1.94, 19.74, 25.88], [1.5, 2.06, 25.5]], "largest_force_eV_per_A": 0.033}, "notes_on_the_results": {"warnings": ["The joined cell has rearranged, moving an atom of Ni in NiSb₂ by 1.8 Å, and another search could end elsewhere.", "The crystals have begun to react or mix, and the values include that. These atoms have lost at least half of their shortest bonds to their own crystal, and are bonded to the other: 1 Ni of NiSb₂ (from Sb to C)."]}, "run_times": ["structure search with the learned potential PET-MAD and D3 (252 atoms): 885 s on 16 vCPUs (AMD EPYC).", "r²SCAN+rVV10 potentials and edges of a bulk crystal in our DFT code (8 atoms): 9 s on 16 vCPUs (AMD EPYC).", "HSE06 band edges of a bulk crystal in our DFT code (8 atoms): 6 s on 16 vCPUs (AMD EPYC).", "r²SCAN+rVV10 relaxation of a slab in our DFT code, 3 runs (60 to 252 atoms): 100 to 999 s each on 16 vCPUs (AMD EPYC).", "r²SCAN+rVV10 single point of a slab in our DFT code, 3 runs (60 to 252 atoms): 89 to 559 s each on 16 vCPUs (AMD EPYC, Intel Xeon)."]}